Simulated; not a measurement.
{"title": "Ordered monolayers of R–Si(OH)₃ (R = butyl) on β-Si₃N₄(0001) with 6.0 OH and 6.0 NH per nm²", "method": "Plane-wave PAW DFT in VASP 6.6.1, at 0 K with no vibrations. rev-vdW-DF2 relaxed the structures, and r²SCAN+rVV10, optB88-vdW and BEEF-vdW are single points on those. The three vdW-DFs use VASP's recommended PAW datasets at 500 eV, and r²SCAN+rVV10 harder ones at 600 eV. The single points have real-space projectors, a dipole correction and on a metal a finer mesh of k-points than the relaxations. Smearing is Gaussian, of 0.15 eV on a metal and otherwise 0.03, and energies are extrapolated to none. At each density, rigid molecules with extended chains were packed from random starts, the learned potential PET-MAD-S with D3 relaxed and varied the best of those, and DFT relaxed the lowest few. The free molecule is the lowest of up to four conformers, with its chain extended. Where a layer seemed to lie too high it had a further start, which was built from a like layer with another tail or on a like face, or came from a longer search on the potential.", "known_errors": "This kind of calculation missed our marks against measured monolayers, each of which was compared at its measured density, or else at the one with the lowest energy per molecule. For 33 layers the change of work function was off by 0.5 to 0.6 eV (69 to 87%, by the functional), mostly too negative, which is about as poor as guessing one value. Only 8 of those were measured from a clean face, and there rev-vdW-DF2 was off by 0.4 eV (56%). The tilts of 22 were off by 23° (109%), mostly too large. The thicknesses of 13 were off by 18%, and the densities of 18 by 19%, both mostly too small. The energies are unchecked. A second, harder search of 55 random layers found a packing over 0.1 eV lower for 3 of them, by up to 0.3 eV (16%). It moved their changes of work function, which depend strongly on the packing, by about 0.14 eV (12%) on average, and by up to 1.6 eV. Finer k-points moved 16 layers' energies by at most 0.02 eV (0.3% on average). The layer is a perfect crystal with at most three molecules in its cell, on a flat face. So small a cell can space the heads unevenly, which overstates a layer's crowding. A real layer has disordered chains, domains and pinholes, and may rebuild the face, as thiolates do on Cu, Ag and Au by binding adatoms. The search started from the stated form of the head, with acidic protons free to move, so another form may be lower. No barrier to forming the layer, or to its falling apart, was calculated. The energies leave out the entropy that a gas loses on binding, and any solvent, so they don't by themselves say which density forms. Its silanols aren't condensed with each other, as a real silane layer's partly are.", "face": {"name": "β-Si₃N₄(0001) with 6.0 OH and 6.0 NH per nm²", "made": "The slab was cut from the bulk crystal, with five atomic planes. Its lowest layers are held at the bulk's places, and their cut bonds are capped with H. Its top was annealed with the learned potential PET-MAD-S 1.6, and r²SCAN+rVV10 then chose among several forms. It keeps the lattice constants of r²SCAN+rVV10, and was relaxed again in each layer's own cell.", "caveat": "The crystal's own narrow channels run straight through the slab, to its held back. Its lowest empty level lies at its back.", "known_error": "The values are for the face as it was prepared, unless a doubt says otherwise."}, "molecule": {"formula": "C₄H₁₂O₃Si", "smiles": "O[Si](O)(O)CCCC", "R": "butyl"}, "equation": "O–H* + R–Si(OH)₃ → O–Si(OH)₂R* + H₂O", "notation": "* marks what is on the face, and a negative energy is downhill from the clean face and the gas. A tilt is from the face's normal, and the thickness runs from the clean face's highest atom to each molecule's highest, both other than H, and is averaged over the cell's molecules. The change of work function is that of the vacuum level over the face, against that under the slab. It leaves out band bending.", "layers": [{"molecules_per_nm²": 4.0, "area_per_molecule_Å²": 25.0, "molecules_in_the_cell": 2, "k_points": "3×3", "energy_per_area_in_rev-vdW-DF2_eV_per_nm²": -3.0, "tilt_of_each_tail_degrees": [14, 8], "thickness_Å": 6.7, "gauche_bonds_within_the_cell's_tails": 0, "each_molecule's_bonds_to_the_face_Å": ["Si–O 1.64", "Si–O 1.66"], "packings_relaxed_with_the_potential": 80, "DFT's_other_packings_above_it_eV_per_molecule": [0.03, 0.07]}, {"molecules_per_nm²": 2.0, "area_per_molecule_Å²": 50.0, "molecules_in_the_cell": 1, "k_points": "3×3", "energy_per_area_in_rev-vdW-DF2_eV_per_nm²": -1.8, "tilt_of_each_tail_degrees": [74], "thickness_Å": 3.7, "gauche_bonds_within_the_cell's_tails": 0, "each_molecule's_bonds_to_the_face_Å": ["Si–O 1.69"], "packings_relaxed_with_the_potential": 80, "DFT's_other_packings_above_it_eV_per_molecule": [0.0, 0.0, 0.05]}], "between_the_densities": {"molecules_per_nm²_with_the_lowest_energy_per_molecule": {"rev-vdW-DF2": 2.0, "r²SCAN+rVV10": 2.0, "optB88-vdW": 2.0, "BEEF-vdW": 2.0}, "one_density_is_within_0.05_eV_of_the_lowest_in_every_method": true, "note": "An added molecule's energy is a small difference between two layers, which magnifies their errors several times."}, "structure_of_one_layer": {"molecules_per_nm²": 4.0, "cell_Å": [[6.579, 3.798, 0.0], [-6.579, 3.798, 0.0], [0.0, 0.0, 36.0]], "atoms_Å": ["Si 1.52 2.21 2.20 held", "H 1.97 1.46 1.00 held", "Si 3.91 4.01 2.20 held", "H 4.33 4.77 1.00 held", "Si 1.15 5.18 2.20 held", "H 0.28 5.16 1.00 held", "N 2.19 3.80 2.20 held", "N -0.20 2.39 2.20 held", "H -0.66 2.73 1.36 held", "N -1.97 6.22 2.20 held", "H -2.03 5.66 1.36 held", "N -4.41 2.78 2.20 held", "H -3.89 3.00 1.36 held", "Si -1.52 5.39 3.65 held", "Si -3.91 3.59 3.65 held", "Si -1.15 2.42 3.65 held", "N -2.19 3.80 3.65 held", "N 0.20 5.20 3.65 held", "N 1.97 1.37 3.65 held", "N 4.41 4.82 3.65 held", "Si 1.52 2.21 5.11", "Si 3.92 4.01 5.11", "Si 1.15 5.18 5.12", "N 2.20 3.80 5.13", "N -0.21 2.40 5.10", "N -1.96 6.21 5.11", "N -4.41 2.79 5.12", "Si -1.51 5.39 6.59", "Si -3.94 3.59 6.60", "Si -1.15 2.43 6.58", "N -2.21 3.80 6.70", "N 0.21 5.16 6.58", "N 1.98 1.40 6.58", "N 4.40 4.83 6.56", "Si 1.55 2.21 8.05", "Si 3.92 4.05 8.01", "Si 1.13 5.13 8.05", "N 2.23 3.80 8.17", "N -0.14 2.41 7.96", "H -0.58 2.84 8.77", "N -1.96 6.29 7.98", "H -2.20 5.69 8.79", "N -4.51 2.75 7.98", "H -4.02 2.99 8.85", "O 1.99 1.50 9.48", "H -5.17 4.57 9.82", "O 4.46 4.90 9.36", "O 0.25 4.95 9.45", "Si -0.30 5.80 10.74", "O -0.02 7.40 10.44", "O -1.92 5.40 10.82", "C 0.46 5.41 12.40", "C -0.47 5.74 13.58", "C 0.27 5.75 14.92", "C -0.65 5.97 16.12", "H -0.64 7.84 9.81", "H -2.55 6.09 11.15", "H 0.79 4.36 12.47", "H 1.38 6.02 12.48", "H -0.96 6.73 13.45", "H -1.30 5.01 13.62", "H 1.05 6.54 14.89", "H 0.81 4.79 15.04", "H -0.09 5.98 17.07", "H -1.19 6.93 16.04", "H -1.41 5.17 16.19", "Si -2.69 1.46 10.88", "O -3.59 2.85 10.75", "O -3.61 0.14 11.30", "C -1.46 1.77 12.23", "C -2.18 1.94 13.58", "C -1.22 2.12 14.76", "C -1.96 2.26 16.09", "H -3.10 3.70 10.81", "H -4.20 -0.22 10.60", "H -0.71 0.96 12.29", "H -0.89 2.69 11.98", "H -2.87 2.81 13.54", "H -2.82 1.06 13.78", "H -0.59 3.01 14.59", "H -0.53 1.27 14.80", "H -1.27 2.40 16.93", "H -2.66 3.11 16.07", "H -2.56 1.36 16.30"]}, "run_times": ["rev-vdW-DF2 relaxation of a molecule in VASP, with the learned potential PET-MAD-S choosing the steps, 2 runs (20 atoms): 282 to 337 s each on 32 vCPUs (AMD EPYC).", "single points of a molecule in VASP, in rev-vdW-DF2, optB88-vdW, BEEF-vdW (20 atoms): 287 s on 32 vCPUs (AMD EPYC).", "single points of a molecule in VASP, in r²SCAN+rVV10 (20 atoms): 212 s on 32 vCPUs (Intel Xeon).", "rev-vdW-DF2 relaxation of a molecule in VASP, with the learned potential PET-MAD-S choosing the steps (3 atoms): 206 s on 8 vCPUs (AMD EPYC).", "single points of a molecule in VASP, in rev-vdW-DF2, optB88-vdW, BEEF-vdW (3 atoms): 410 s on 8 vCPUs (AMD EPYC).", "single points of a molecule in VASP, in r²SCAN+rVV10 (3 atoms): 295 s on 8 vCPUs (AMD EPYC).", "search over packings with the learned potential PET-MAD-S and D3 (84 atoms): 531 s on 32 vCPUs (AMD EPYC).", "rev-vdW-DF2 relaxation in VASP, with the learned potential PET-MAD-S choosing the steps, 7 runs (67 to 84 atoms): 239 to 506 s each on 32 vCPUs (AMD EPYC).", "rev-vdW-DF2 relaxation in VASP, with the learned potential PET-MAD-S choosing the steps, 3 runs (50 atoms): 365 to 957 s each on 16 vCPUs (AMD EPYC, Intel Xeon).", "single points in VASP, in rev-vdW-DF2, optB88-vdW, BEEF-vdW, 2 runs (67 to 84 atoms): 299 to 363 s each on 32 vCPUs (AMD EPYC).", "single points in VASP, in r²SCAN+rVV10, 3 runs (50 to 84 atoms): 474 to 529 s each on 32 vCPUs (AMD EPYC).", "single points in VASP, in rev-vdW-DF2, with spin, 2 runs (67 to 84 atoms): 348 to 460 s each on 32 vCPUs (AMD EPYC).", "single points in VASP, in rev-vdW-DF2, optB88-vdW, BEEF-vdW (50 atoms): 717 s on 16 vCPUs (AMD EPYC).", "search over packings with the learned potential PET-MAD-S and D3 (67 atoms): 448 s on 16 vCPUs (AMD EPYC)."]}